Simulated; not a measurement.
{"formula": "Zr3SnO4F6", "space_group": "Fm-3m", "property": "band gap", "method": {"name": "HSE06, without phonons or spin–orbit coupling, but for the values that name the coupling", "program": "dft", "known_error": "In our tests on 31 oxides and halides of Zn, Cd, Ga, In, Ge, Sn or Sb, HSE06's gap was nearly always narrower than the measured one, by 0.55 eV on average."}, "notes": ["The change that spin–orbit coupling makes to the gap is from HSE06 made self-consistent with it."], "structure": {"cell": {"a": 10.917}, "sites": [["Zr", "24e", 0.2764, 0, 0], ["Sn", "8c", 0.25, 0.25, 0.25], ["O", "32f", 0.3831, 0.3831, 0.3831], ["F", "48h", 0, 0.1639, 0.1639]], "relaxed_in": "r²SCAN", "starting_structure": "a guess, made by putting other elements into another crystal's structure, and relaxing or resizing it with learned potentials"}, "values": {"band_gap_eV": 3.3, "gap_type": "indirect", "valence_top_at": "Γ", "conduction_bottom_at": "X", "least_direct_gap_eV": 4.07, "least_direct_gap_at": "X", "band_gap_with_spin_orbit_eV": 3.28, "least_direct_gap_with_spin_orbit_eV": 4.05}, "ground_state": {"method": "r²SCAN", "program": "dft", "energy_above_hull_meV_per_atom": 0, "band_gap_eV": 2.56, "band_gap_with_spin_orbit_eV": 2.54, "magnetic_order": "none"}, "run_times": {"this_property": ["HSE06 single point with band energies, 2 runs (28 atoms, 3×3×3 k-mesh): 34 s (bands at 3 k-points) and 34 s (bands at 1 k-point) on 16 vCPUs (AMD EPYC).", "HSE06 single point (28 atoms, 16 k-points): 14 s on 16 vCPUs (AMD EPYC).", "HSE06+SOC single point (28 atoms, 16 k-points): 96 s on 16 vCPUs (AMD EPYC).", "Together these used 47 vCPU-minutes."]}}